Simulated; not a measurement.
{"property": "ideal tensile strength", "host": "SrF2", "host_structure": "fluorite-type", "load": "tension along [1 1 1]", "series": ["Ideal strengths of fluorite-type SrF2", "The ideal strength of fluorite-type crystals in tension along [1 1 1]"], "definition": "The crystal is stretched along [1 1 1], which is z, with its atoms and the other five stresses relaxed. The x axis is along [1 -1 0]. The ideal strength is the first peak of the true stress against the engineering strain, along a path that keeps the cell's periodicity and the symmetry that the load leaves. It is an upper bound for a crystal with no defects, and real ones usually fail far below it.", "method": "r²SCAN, PBEsol and RPBE each relaxed the crystal and followed its own path, in VASP 6.6.1 (a patched build), in a cell of 3 atoms with 512 k-points and Gaussian smearing of 0.07 eV. All values are from plane waves to 600 eV and the PAW datasets Sr_sv_GW and F_GW_new. Stresses were corrected for the basis's Pulay stress. An optimiser of ours relaxed whatever the load's symmetry leaves free, until what was left should change the stress by about 1% or 0.02 GPa, though a point, even the peak, can be some 6% high where the crystal is about to give way. The highest point was then nudged, within that symmetry, and relaxed again more tightly. A fall of under 2% or 0.03 GPa isn't counted as a peak. The peak is the highest calculated point, so its strain can be off by half a step, and its stress can be about 2% low. HSE06 is a single point at r²SCAN's peak, on 125 k-points. Its stress is the slope of its energy along that path, with r²SCAN's change to the finer mesh added, so it only estimates its own peak. The runs had no spin. r²SCAN's path was tested near its highest stress, and further back if it was unstable there. The test took the phonons by finite displacements (Phonopy), at the 8 wavevectors of a supercell of 24 atoms with 25 k-points, and long waves in every direction from the elastic constants under that stress. It misses instabilities at other wavevectors, and any that has healed by that strain. Wavevectors are in the conventional cell's reciprocal vectors. Gaps are those on the k-mesh. There is no spin–orbit coupling, zero-point motion or temperature.", "known_errors": "On the cases calculated so far, the main method missed its check against published measurements, most of them taken from abstracts or at second hand: the limit in tension should be at least the strength of the best whiskers, nanowires and sheets, and was 2.4 times that at the median of 31 axes. But it was over 10% below in 5, mostly fcc metals along [1 1 0], whose measurements are themselves doubtful. Over all, the order was right in 84% of the pairs whose measurements differ by over 30%. In a sample of cases, a finer k-mesh with less smearing moved most peaks by under 1%, but several metals' by up to 7%. Where a curve pauses, the mesh can also decide whether that pause counts as the first peak, and so change the value severalfold. Single points in a second code, our DFT code, on the same structures gave most peak stresses within 2%, and all over 1 GPa within 6%. Where PBEsol's peak was estimated in the same way as HSE06's, as a test, it missed that functional's own by 1% at the median, but by over 10% in a few cases.", "peak_stress_GPa": {"r2SCAN": 7.15, "PBEsol": 6.4, "RPBE": 3.72, "HSE06": 5.97}, "agreement": "The methods span 3.43 GPa, or 59% of their mean size.", "strain_at_the_peak_percent": {"r2SCAN": 15.0, "PBEsol": 15.0, "RPBE": 12.5}, "how_the_path_ends": {"r2SCAN, PBEsol and RPBE": "The stress passes through a smooth peak."}, "earlier_instability": "In r²SCAN no tested phonon or long wave is clearly unstable at a strain of 12.5%, where the stress is 97% of its highest.", "peak_stress_over_modulus_under_this_load_r2SCAN": 0.083, "unstrained_crystal": {"space_group": "Fm-3m (225)", "conventional_cell_to_which_the_indices_refer": {"r2SCAN": {"a_ang": 5.789}, "PBEsol": {"a_ang": 5.761}, "RPBE": {"a_ang": 5.965}}, "modulus_under_this_load_from_the_elastic_constants_r2SCAN_GPa": 86, "the_same_from_a_parabola_through_the_path's_first_three_points_r2SCAN_GPa": 85, "structure_r2SCAN": {"cell_ang": [[-2.047, -1.182, 3.342], [2.047, -1.182, 3.342], [0.0, 2.363, 3.342]], "atoms_ang": ["Sr 0.000 0.000 0.000", "F 0.000 0.000 2.507", "F 0.000 0.000 7.520"]}}, "path_r2SCAN": {"columns": ["strain_percent", "stress_GPa", "energy_meV_per_atom", "volume_change_percent", "strain_along_x_percent", "strain_along_y_percent", "the_Sr–F_bond_that_stretches_most_ang", "gap_eV"], "rows": ["0.0 | 0.0 | 0.0 | 0.0 | 0.0 | 0.0 | 2.507 | 7.6", "1.0 | 0.84 | 0.4 | 0.4 | -0.3 | -0.3 | 2.524 | 7.58", "2.5 | 2.05 | 2.5 | 1.0 | -0.7 | -0.7 | 2.552 | 7.55", "5.0 | 3.85 | 9.9 | 2.1 | -1.4 | -1.4 | 2.604 | 7.49", "7.5 | 5.28 | 21.0 | 3.2 | -2.0 | -2.0 | 2.663 | 7.44", "10.0 | 6.29 | 35.0 | 4.4 | -2.6 | -2.6 | 2.727 | 7.39", "12.5 | 6.91 | 50.8 | 5.8 | -3.0 | -3.0 | 2.797 | 7.34", "15.0 | 7.15 | 67.5 | 7.2 | -3.5 | -3.5 | 2.872 | 7.3", "17.5 | 7.1 | 84.2 | 8.8 | -3.8 | -3.8 | 2.95 | 7.26", "20.0 | 6.84 | 100.5 | 10.4 | -4.1 | -4.1 | 3.03 | 7.22"]}, "tests_of_stability_r2SCAN": {"columns": ["strain_percent", "lowest_phonon", "stiffness_of_the_softest_long_wave_GPa"], "rows": ["12.5 | 0.59 THz at q = (1, 0, 0) | 12.1"]}, "path_PBEsol_strain_percent_and_stress_GPa": "0.0 -0.02; 1.0 0.81; 2.5 1.96; 5.0 3.64; 7.5 4.93; 10.0 5.82; 12.5 6.28; 15.0 6.4; 17.5 6.27; 20.0 5.93", "path_RPBE_strain_percent_and_stress_GPa": "0.0 0.0; 1.0 0.59; 2.5 1.4; 5.0 2.47; 7.5 3.21; 10.0 3.59; 12.5 3.72; 15.0 3.65; 17.5 3.43", "at_the_highest_stress_r2SCAN": {"space_group": "R-3m (166)", "stresses_xx_yy_zz_yz_xz_xy_GPa_tension_positive": [-0.01, -0.01, 7.15, 0.0, 0.0, 0.0], "bonds_in_the_cell_with_their_lengths_unstrained_and_here_ang": ["2 Sr–F: 2.51 to 2.87", "3 F–F: 2.89 to 3.00", "3 F–F: 2.89 to 2.97", "6 Sr–F: 2.51 to 2.48"], "structure": {"cell_ang": [[-1.976, -1.141, 3.843], [1.976, -1.141, 3.843], [0.0, 2.282, 3.843]], "atoms_ang": ["Sr 0.000 0.000 0.000", "F 0.000 0.000 2.872", "F 0.000 0.000 8.659"]}}, "gaps_there_on_HSE06's_mesh_eV": {"HSE06": 8.69, "r2SCAN": 7.32}, "run_times": ["r²SCAN relaxation of the crystal, in VASP (3 atoms): 103 s on 16 vCPUs (AMD EPYC).", "r²SCAN relaxations along the path, in VASP (3 atoms): 352 s on 16 vCPUs (AMD EPYC).", "HSE06 single point at the peak, in VASP (3 atoms): 365 s on 32 vCPUs (AMD EPYC).", "r²SCAN single point at the peak, in VASP (3 atoms): 18 s on 16 vCPUs (AMD EPYC).", "r²SCAN phonons and stiffness of the unstrained crystal, in VASP (24 atoms): 442 s on 32 vCPUs (AMD EPYC).", "r²SCAN phonons and stiffness of the strained crystal, in VASP (24 atoms): 471 s on 32 vCPUs (AMD EPYC).", "PBEsol relaxation of the crystal, in VASP (3 atoms): 14 s on 16 vCPUs (AMD EPYC).", "PBEsol relaxations along the path, in VASP (3 atoms): 162 s on 16 vCPUs (AMD EPYC).", "RPBE relaxation of the crystal, in VASP (3 atoms): 43 s on 16 vCPUs (AMD EPYC).", "RPBE relaxations along the path, in VASP (3 atoms): 282 s on 16 vCPUs (Intel Xeon)."]}